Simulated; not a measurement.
{"property": "segregation of a dopant, solute or vacancy to a planar fault", "host": "SiC", "host_structure": "4H", "fault": "triple Shockley stacking fault (5,3) on (0 0 0 1)", "guest": "Sn on a site of Si, neutral", "series": ["Guests on sites of Si at the triple Shockley stacking fault (5,3) on (0 0 0 1) in 4H-SiC"], "definition": "A segregation energy is that of the cell with the guest at a site, less that with it at the reference, 14.2 Å from the fault's middle. A negative one means that the fault binds the guest. The fault's numbers are Zhdanov's, counted towards the Si face. The record is for this charge alone, which needn't be the stable one. The perfect crystal has two unlike sites, and the reference is the lower, which is hexagonal. Far from the fault the cubic one lies 0.043 eV higher in r²SCAN, and that much of such a site's energy isn't the fault's doing.", "method": "r²SCAN in VASP 6.6.1, with plane waves and PAW, in a fixed periodic cell of 288 sites, in which the faults lie 30 Å apart and the guest 10.7 Å from its images. The learned potential PET-MAD, which knows no charge, relaxed 24 starts, with the guest or its neighbours pushed off each site. r²SCAN relaxed every atom, from each ideal site, shaken and without symmetry. It took the PAW files C, Si and Sn_d, and our own optimiser moved the atoms. Any Bader charges are critic2's, on VASP's grid, and any moments are within the PAW spheres. The plane waves had a cutoff of 500 eV, with Gaussian smearing of 0.01 eV, and energies are taken to zero width. The k-mesh was 2×2×1, shifted off Γ. Each final structure was run with and without spin, unless it had closed shells and a gap of over 0.4 eV, and the lower state kept. HSE06 and PBEsol repeated the main sites as single points on r²SCAN's structures, at 500 and 500 eV. The structures were scaled by 1.001 for PBEsol, which brings the pure host to that functional's own volume. HSE06 began from r²SCAN's spin, at the one k-point (¼, ¼, ¼) and with a coarser grid for the orbitals, and its energies add r²SCAN's change from those to its own mesh and grid. There is no spin–orbit coupling, and no vibration or temperature. Neighbours are listed out to 2.30 Å, or to 1.22 times the nearest one's distance if that is more. The clean fault's and the perfect crystal's values are from smaller cells, with their own meshes and cutoffs.", "known_errors": "No segregation energy has been checked against a measurement. Wider or longer cells moved ten guests' energies by 0.003 eV (3%) on average, and at most by 0.019. A search with about three times the starts, and harder shakes, changed one of 32 cases drawn at random by over 0.01 eV: an interstitial H, by 0.08. None of those guests had a lone pair. Any checks and tests that are quoted were made in another program, our DFT code, on like cells. On 33 cases in semiconductors, the two programs' segregation energies differed on average by 0.005 eV (2%) in r²SCAN and 0.004 (2%) in HSE06, and at most by 0.04 of 1.5 eV.", "segregation_energy_on_the_site_nearest_the_fault's_middle_eV": {"r2SCAN": 0.045, "HSE06": 0.043, "PBEsol": 0.04}, "agreement": "The methods agree on the sign. They span 0.005, or 12% of their mean size.", "lowest_site_near_the_fault": {"height_ang": 1.57, "segregation_energy_eV": {"r2SCAN": -0.002, "HSE06": -0.001, "PBEsol": -0.002}}, "sites": [{"height_ang": -0.95, "segregation_energy_eV": {"r2SCAN": 0.045, "HSE06": 0.043, "PBEsol": 0.04}, "r2SCAN": {"without_the_guest": {"stacking": "cubic", "neighbours_ang": "4 C at 1.884"}, "neighbours_ang": "3 C at 2.085, 1 C at 2.091", "move_off_the_site_ang": 0.0, "bader_charge_e": 1.5, "gap_on_a_mesh_that_misses_the_band_edges_eV": 2.44}}, {"height_ang": 1.57, "segregation_energy_eV": {"r2SCAN": -0.002, "HSE06": -0.001, "PBEsol": -0.002}, "r2SCAN": {"without_the_guest": {"stacking": "hexagonal", "neighbours_ang": "3 C at 1.885, 1 C at 1.893"}, "neighbours_ang": "3 C at 2.088, 1 C at 2.094", "move_off_the_site_ang": 0.0, "bader_charge_e": 1.5, "gap_on_a_mesh_that_misses_the_band_edges_eV": 2.43}}, {"height_ang": -3.46, "segregation_energy_eV": {"r2SCAN": 0.042}, "r2SCAN": {"without_the_guest": {"stacking": "cubic", "neighbours_ang": "3 C at 1.883, 1 C at 1.888"}, "neighbours_ang": "3 C at 2.086, 1 C at 2.093", "move_off_the_site_ang": 0.0, "bader_charge_e": 1.5, "gap_on_a_mesh_that_misses_the_band_edges_eV": 2.44}}, {"height_ang": 4.09, "segregation_energy_eV": {"r2SCAN": 0.04}, "r2SCAN": {"without_the_guest": {"stacking": "cubic", "neighbours_ang": "4 C at 1.884"}, "neighbours_ang": "4 C at 2.088", "move_off_the_site_ang": 0.01, "bader_charge_e": 1.6, "gap_on_a_mesh_that_misses_the_band_edges_eV": 2.41}}, {"height_ang": -13.53, "segregation_energy_eV": {"r2SCAN": 0.043}, "r2SCAN": {"without_the_guest": {"stacking": "cubic", "neighbours_ang": "4 C at 1.884"}, "neighbours_ang": "4 C at 2.087", "move_off_the_site_ang": 0.01, "bader_charge_e": 1.6, "gap_on_a_mesh_that_misses_the_band_edges_eV": 2.39}}, {"height_ang": 14.15, "role": "the reference", "stands_at_eV": 0.0, "r2SCAN": {"without_the_guest": {"stacking": "hexagonal", "neighbours_ang": "3 C at 1.885, 1 C at 1.892"}, "neighbours_ang": "3 C at 2.087, 1 C at 2.094", "move_off_the_site_ang": 0.0, "bader_charge_e": 1.5, "gap_on_a_mesh_that_misses_the_band_edges_eV": 2.4}}], "relaxation_volume_at_the_reference_from_the_cell's_pressure_r2SCAN_ang3": 9.7, "clean_fault_r2SCAN": {"energy_mJ_per_m2": -3.8, "expansion_along_the_normal_ang": -0.014, "volume_for_each_site_ang3": 10.31}, "perfect_crystal_r2SCAN": {"space_group": "P6_3mc (186)", "unstrained_cell_to_which_the_indices_refer": {"a_ang": 3.076, "b_ang": 3.076, "c_ang": 10.071, "alpha": 90.0, "beta": 90.0, "gamma": 120.0}, "bulk_modulus_at_fixed_shape_and_sites_GPa": 228, "unstrained_gap_on_its_own_denser_mesh_eV": 2.61}, "structures_r2SCAN": {"about": "The atoms are those nearest the guest, in Å from it, with z along the fault's normal.", "cell_ang": [[9.228, -5.328, 0.0], [0.0, 10.655, 0.0], [-1.538, -0.888, 30.199]], "at_a_height_of_-0.95_ang": ["Sn 0.000 0.000 0.000", "C -1.702 -0.983 -0.696", "C 0.000 1.965 -0.697", "C 1.702 -0.983 -0.697", "C 0.000 0.000 2.091", "Si 1.551 2.708 -0.005", "Si 3.120 -0.012 -0.006", "Si 1.570 -2.697 -0.006", "Si -3.120 -0.012 -0.006", "Si -1.550 2.708 -0.006", "Si -1.570 -2.697 -0.005", "Si -1.569 -0.907 -2.550", "Si 0.000 1.811 -2.551", "Si 1.569 -0.907 -2.551", "Si -1.554 0.897 2.568", "Si 0.000 -1.795 2.568", "Si 1.554 0.897 2.568"], "at_the_reference": ["Sn 0.000 0.000 0.000", "C -1.701 -0.982 -0.707", "C 1.701 -0.982 -0.707", "C 0.000 1.964 -0.707", "C 0.001 0.000 2.094", "Si 1.547 2.709 -0.011", "Si 3.120 -0.015 -0.011", "Si -1.573 -2.694 -0.011", "Si 1.573 -2.694 -0.011", "Si -3.120 -0.015 -0.011", "Si -1.547 2.709 -0.011", "Si -1.554 -0.897 2.565", "Si 1.556 -0.897 2.566", "Si 0.001 1.796 2.565", "Si -0.001 1.810 -2.560", "Si -1.569 -0.906 -2.560", "Si 1.567 -0.906 -2.560"]}, "run_times": ["r²SCAN relaxation of the perfect crystal, in VASP (8 atoms): 614 s on 16 vCPUs (AMD EPYC).", "r²SCAN relaxation of a fault, with single points of it and of the perfect crystal, in VASP (24 atoms): 585 s on 32 vCPUs (AMD EPYC).", "a search of a guest's sites and forms on the learned potential PET-MAD (288 atoms): 166 s on 16 vCPUs (AMD EPYC).", "r²SCAN runs of the wide cell without a guest, in VASP, 2 runs (288 atoms): 923 to 6,563 s each on 32 vCPUs (AMD EPYC).", "r²SCAN relaxation and single point of a guest at one site, in VASP, 6 runs (288 atoms): 3,706 to 6,362 s each on 32 vCPUs (AMD EPYC, Intel Xeon).", "HSE06 single points on r²SCAN's structures, in VASP, 3 runs (288 atoms): 2,751 to 3,317 s each on 32 vCPUs (AMD EPYC).", "PBEsol search for the perfect crystal's volume, in VASP (8 atoms): 41 s on 16 vCPUs (AMD EPYC).", "PBEsol single points on r²SCAN's structures, in VASP, 3 runs (288 atoms): 400 to 676 s each on 32 vCPUs (AMD EPYC, Intel Xeon)."]}